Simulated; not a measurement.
{"formula": "Ba2SrNb5O15", "space_group": "P4/mbm", "property": "orbital make-up of the electronic states", "method": {"name": "r²SCAN, with Löwdin's projections of the states", "program": "our DFT code", "known_error": "In our tests on 61 crystals, our DFT code and VASP agreed within 0.05 eV on a centre and 1 point on a share nine times in ten, but another choice of orbitals often changes a share by 10 to 60% of itself, and typically moves a centre by 0.1 eV, or by 0.3 for an early metal's d and 0.7 for a metal's p."}, "notes": ["Our DFT code projects the states on free atoms' orbitals, made orthogonal by Löwdin's method, and our own script averages over energy, so counts and shares are approximate.", "A shell's centre is the mean energy of the middle 80% of its filled states, over all its element's atoms, and its marks are the means around their 10% and 90% points. Its count includes its share of the bonds, so a formally empty shell has one too.", "What a shell has below the lowest energy that is counted, as in the 2s bands of N, O and F, is left out, so its count can be short.", "Energies are from the Fermi level, and states are counted down to −12 eV, or −17 for Ba 5p. A shell may have gaps between its marks, so its centre is a mean and needn't be a level. Weight in a distant band can pull a mark far out, and the centre too.", "Densities of states are of both spins, and are converged to about 5%, except beside narrow peaks and in dips. Those at the Fermi level are averaged over about 0.1 eV, so beside a steep edge they take in its tail.", "The rest of the states lies in shells that aren't named, such as most elements' outer s, or in no orbital, as between the atoms. Most metals' empty p shells aren't projected on, so their neighbours' counts and shares take in part of that weight.", "The empty d shells of Ba and Sr are projected on for the shares, and not for the counts.", "The d shells of Ba and Sr are wide enough to take in part of the neighbours' states, so their weight at the Fermi level can be too high.", "These states are calculated without spin–orbit coupling, which would split Ba 5p."], "caution": "The crystal's structure or ground state is in some doubt; see the notes after the results.", "structure": {"cell": {"a": 12.585, "c": 3.973}, "sites": [["Ba", "4g", 0.1687, 0.6687, 0], ["Sr", "2a", 0, 0, 0], ["Nb", "2c", 0, 0.5, 0.5], ["Nb", "8j", 0.0771, 0.2113, 0.5], ["O", "2d", 0, 0.5, 0], ["O", "4h", 0.279, 0.779, 0.5], ["O", "8i", 0.0779, 0.2045, 0], ["O", "8j", 0.007, 0.6574, 0.5], ["O", "8j", 0.0658, 0.8631, 0.5]], "relaxed_in": "r²SCAN", "starting_structure": "a guess, made by putting other elements into another crystal's structure, and relaxing or resizing it with learned potentials"}, "values": {"filled_shells": {"Ba 5p": {"electrons_per_atom": 5.9, "centre_eV": -13.74, "lower_mark_eV": -13.9, "upper_mark_eV": -13.0}, "Nb 4d": {"electrons_per_atom": 2.6, "centre_eV": -6.38, "lower_mark_eV": -7.9, "upper_mark_eV": -3.1}, "O 2p": {"electrons_per_atom": 4.9, "centre_eV": -5.12, "lower_mark_eV": -7.3, "upper_mark_eV": -3.5}}, "states_at_the_fermi_level_per_eV_per_atom": 0.11, "mean_states_per_eV_per_atom_in_ranges_from_the_fermi_level": {"−1.5 to 0 eV": 0.029, "−0.3 to 0 eV": 0.11, "0 to 0.3 eV": 0.15, "0 to 1.5 eV": 0.35}, "shares_at_the_fermi_level_percent": {"Nb 4d": 89, "O 2p": 9, "Ba 5d": 1, "the rest": 1}, "states_at_the_fermi_level_per_eV_per_atom_of_its_element": {"Ba 5d": 0.01, "Sr 4d": 0.011, "Nb 4d": 0.47, "O 2p": 0.016}}, "ground_state": {"method": "r²SCAN", "program": "our DFT code", "energy_above_hull_meV_per_atom": 0, "magnetic_order": "none"}, "notes_on_the_results": {"notes": ["Within 1.5 eV of the Fermi level the density of states, per eV and atom and averaged over about 0.1 eV, is highest (0.54) at +1.20 eV. Unaveraged, it is under 0.002, as in a gap or a very light band, from about −2.79 to −0.49 eV.", "The remaining notes are on the crystal's structure and ground state.", "The crystal's relaxation began in space group P4bm with 46 atoms in the primitive cell, and ended within 0.03 Å of the higher symmetry of space group P4/mbm.", "The ground state's Fermi level lies about 0.5 eV above a gap of about 2.3 eV, with 2 electrons between them for every 46 atoms. A functional without exact exchange, or a high symmetry, can spread out a carrier that the real crystal traps."]}, "run_times": {"this_property": ["Our DFT code, r²SCAN single point with density of states, 2 runs (46 atoms, 81 k-points, 612-point k-mesh for the density of states): 7.2 to 13 min each on 16 vCPUs (Intel Xeon).", "Of these, the runs added for the analysis of the shells (methods run: r²SCAN) used 1.9 vCPU-hours.", "Of these, the runs added for the analysis of the Fermi level (methods run: r²SCAN) used 3.5 vCPU-hours.", "A calculation may also rest on runs that weren't added for it."]}}